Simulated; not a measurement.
{"formula": "LiLuF4", "space_group": "I4_1/a", "property": "the elastic constants, and the bulk, shear and Young's moduli, in a hybrid", "method": {"name": "small strains in a hybrid, starting from the crystal as relaxed in PBE0", "program": "dft", "run_in": "PBE0", "as_run": ["The DFT code strained the relaxed crystal in PBE0. Its stresses are corrected for a coarse k-mesh by runs of r²SCAN."], "in_general": "The crystal is strained slightly along each independent direction, in the hybrid that relaxed it and its own magnetic order. Each cell's atoms are relaxed on a coarse k-mesh, and r²SCAN's change of stress on a fine one corrects for that, except in a magnetic or correlated insulator, or where a strain nearly closes r²SCAN's gap. The moduli are Hill's means at 0 K. The DFT code relaxes the crystal and each strained cell's atoms, and gives the stresses. Our own scripts combine them and fit the constants."}, "notes": ["The DFT code strained the relaxed crystal in PBE0. Its stresses are corrected for a coarse k-mesh by runs of r²SCAN."], "structure": {"origin_choice": 2, "cell": {"a": 5.133, "c": 10.58}, "sites": [["Li", "4a", 0, 0.25, 0.125], ["Lu", "4b", 0, 0.25, 0.625], ["F", "16f", 0.1667, 0.0339, 0.7942]], "relaxed_in": "PBE0", "starting_structure": "a guess, made by putting other elements into another crystal's structure, and relaxing or resizing it with learned potentials"}, "values": {"bulk_modulus_in_GPa": 89, "shear_modulus_in_GPa": 37, "Young's_modulus_in_GPa": 98}, "notes_on_the_results": {"notes": ["Elastic constants in GPa (atoms relaxed under strains of about 1%, x along a and y in the plane of a and b): C₁₁ = 135, C₁₂ = 55.7, C₁₃ = 63.7, C₃₃ = 173, C₄₄ = 42.4, C₆₆ = 25.9, C₁₆ = 11.7.", "A polycrystal, by Hill's mean: bulk modulus 89.0 GPa, shear modulus 37.2 GPa, Young's modulus 98.1 GPa, Poisson's ratio 0.32.", "Held at PBE0's lattice and not its own, and with its atoms relaxed, r²SCAN gives a bulk modulus of 86.6 GPa and a shear modulus of 35.8 GPa."]}, "run_times": {"this_calculation": ["r²SCAN relaxation in a fixed cell for the elastic constants (12 atoms, 128 k-points, 3 steps): 32 s on 4 vCPUs (Intel Xeon).", "r²SCAN relaxation in a fixed cell for the elastic constants, 4 runs (12 atoms, 128 k-points, 4 steps): 10 to 11 s each on 16 vCPUs, summing to 42 s.", "PBE0 relaxation in a fixed cell for the elastic constants, 4 runs (12 atoms, 3×3×3 k-mesh): from 7 s (2 steps) to 23 s (4 steps) on 16 vCPUs, summing to 62 s.", "r²SCAN single point for the elastic constants, 8 runs (12 atoms): from 5 s (3×3×3 k-mesh) to 29 s (128 k-points) on 4 vCPUs, summing to 1.9 min.", "Together these used 38 vCPU-minutes."]}}